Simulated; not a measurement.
{"material": "Fm-3m Pd(111) on P6₃/mmc BN(0001)", "family": "metals on semiconductors and insulators", "design": {"substrate": "BN", "film": "Pd", "fit": 1}, "method": "One abrupt interface between two stoichiometric slabs in vacuum, at 0 K, with the film strained to the substrate. Indices are on the axes of each space group's standard setting. Each crystal was relaxed beforehand in r²SCAN+rVV10 in VASP. The learned potential PET-MAD ranked its faces and endings, and with D3 chose the arrangement, and but for magnetic metals and some other magnets set the film's thinning and inner displacements and each slab's far face, which DFT holds as they are. r²SCAN+rVV10 in our DFT code (PAW, 480 eV, dipole correction) relaxed up to 6 Å on each side of the interface, and the same atoms of each slab alone, for up to three pairs of endings. The values are those of the pair with the highest work of separation less the cost of its two cuts, which is the potential's less what the bare slabs gain in DFT. Band edges are those of the unstrained bulk crystals in HSE06, plus any spin–orbit shift from r²SCAN in VASP, lined up by the atoms' potentials in each slab's middle, and followed to the interface along any field there.", "check_against_measurements": {"summary": "The barriers were compared with published measurements on 249 pairs, whatever face was measured and with a pair's two barriers related by its measured gap, and were 0.45 eV off for electrons and 0.53 for holes (root mean square), with the largest misses on wide gaps. Their differences between two substrates under one metal beat predicting none, though for electrons only narrowly without the gaps of over 5 eV, but those between two metals on one substrate didn't: they were 0.44 eV off against 0.38, though 70% of those measured at 0.2 eV or more had the right sign. The works were compared with those of 62 pairs, mostly from liquid drops on ceramics or glass and then raised by 28% (the median by which the solid metals' calculated surface energies exceed their liquids' measured surface tensions), and were 0.76 J/m² too high on average, most of all on nitrides, SiC and diamond, and their differences were worse than predicting none (1.04 against 0.54 J/m²). The dipole is unchecked. Where two metals' barriers were calculated to differ by 0.65 eV or more, the measured difference was typically a third of that, so a ranking of metals is the calculation's, and may not hold in real contacts. The 25 electron barriers that were calculated at 0.6 eV or less, with 1.5 eV or more for holes, were 0.5 eV too low on average. About a fifth of the library was added after this comparison: most of its magnets, ordered alloys and semimetals, every crystal of over 24 atoms, and those with Pr, Nd or a noble gas. Eleven electron barriers with those metals, seven of them Cr's, were then 0.77 eV off, or 0.43 without Cr on BN, which was 2.2 eV too low. Three more were stopped unfinished.", "properties": {"electron barrier": {"bar": "missed, with an error in a change of substrate of 0.63 eV, against a bar of 0.40 and 1.31 for predicting no change", "least_change_taken_as_resolved": "0.65 eV"}, "hole barrier": {"bar": "missed, with an error in a change of substrate of 0.80 eV, against a bar of 0.40 and 1.71 for predicting no change", "least_change_taken_as_resolved": "0.8 eV"}}, "failed": {"a barrier's change between two metals on one substrate": "an error of 0.44 eV, against a bar of 0.40 and 0.38 for predicting no change", "work of separation": "an error in a change of 1.04 J/m², against a bar of 0.45 and 0.54 for predicting no change"}}, "known_limit": "Against measurements of liquid metals on crystals with a gap, this method's works of separation did worse than predicting no change. They are those of ideal, clean faces, and can be many times the measured ones, above all on diamond, SiC and nitrides.", "warnings": ["Nothing tests how far the two crystals would react in time, or whether this interface could be grown. Other faces, endings or oxygen contents can give very different values."], "substrate": {"formula": "BN", "space_group": "P6_3/mmc", "lattice_lengths_A": [2.502, 2.502, 6.471], "face": "(0001)", "cells_in_the_ending": 1, "outer_planes_before_relaxing": "BN, BN at 3.2 Å", "on_the_relaxed_bare_face": "each element's outermost atom lies at a depth of 0.0 Å for B and 0.0 Å for N", "hse06_gap_eV": 5.52, "r2scan_rvv10_gap_without_spin_orbit_coupling_eV": 4.72, "spin_orbit_coupling_included": false, "bare_ionisation_energy_eV": 6.58, "bare_electron_affinity_eV": 1.07}, "film": {"formula": "Pd", "space_group": "Fm-3m", "lattice_lengths_A": [3.897, 3.897, 3.897], "face": "(111)", "cells_in_the_ending": 1, "outer_planes_before_relaxing": "Pd, Pd at 2.3 Å", "note": "The lattice lengths are the unstrained crystal's, and the bare levels the strained film's.", "bare_work_function_eV": 5.24}, "fit": "7 cells of Pd(111) on 9 of BN(0001), with [3-1-2] along [11-20], in 48.8 Å² and 150 atoms; the film is strained by +3.0% and +3.0% in the plane and −2.6% along its normal", "values": {"electron_barrier_eV": 3.01, "hole_barrier_eV": 2.51, "work_of_separation_J_per_m2": 0.65, "shortest_distance_across_A": 2.84, "interface_dipole_eV": 1.17}, "standard_errors": {}, "definitions": {"electron_barrier_eV": "The substrate's conduction edge less the Fermi level.", "hole_barrier_eV": "The Fermi level less the substrate's valence edge.", "work_of_separation_J_per_m2": "The energy to part the interface into two relaxed slabs, with the film still strained.", "shortest_distance_across_A": "The shortest distance between an atom of the substrate and one of the film.", "interface_dipole_eV": "How far joining raises the film's levels against the substrate's, from where a common vacuum level puts them."}, "search": ["the learned potential PET-MAD, with D3's dispersion, relaxed 32 placings, and has a work of separation of 0.80 J/m² for this one", "BN ends, before relaxing and in one cell of its face, in BN, BN at 3.2 Å"], "other_endings": [], "bonding": "shortest distance across 2.84 Å (Pd–N, the film's atom first); contacts within 1.17 times their covalent radii and 0.7 Å of both atoms' shortest: none", "structure": {"cell_A": [[7.507, 0.0, 0.0], [-3.753, 6.501, 0.0], [0.0, 0.0, 43.2]], "symbols": "B N B N B N B N B N B N B N B N B N B N B N B N B N B N B N B N B N B N B N B N B N B N B N B N B N B N B N B N B N B N B N B N B N B N B N B N B N B N B N B N B N B N B N B N B N B N B N B N B N B N B N B N B N B N Pd Pd Pd Pd Pd Pd Pd Pd Pd Pd Pd Pd Pd Pd Pd Pd Pd Pd Pd Pd Pd Pd Pd Pd Pd Pd Pd Pd Pd Pd Pd Pd Pd Pd Pd Pd Pd Pd Pd Pd Pd Pd", "substrate_atoms": 108, "positions_from_the_learned_potential_A": [[0.02, 1.44, 6.55], [1.27, 0.72, 6.55], [1.24, 0.71, 9.87], [-0.01, 1.44, 9.87], [0.0, 1.44, 13.24], [1.25, 0.72, 13.24], [1.25, 0.72, 16.47], [0.0, 1.44, 16.47], [0.01, 1.44, 19.82], [1.26, 0.72, 19.82], [1.27, 0.73, 23.22], [0.02, 1.45, 23.14], [-1.23, 3.61, 6.55], [0.02, 2.89, 6.55], [-0.01, 2.88, 9.87], [-1.26, 3.6, 9.87], [-1.25, 3.61, 13.24], [0.0, 2.89, 13.24], [0.0, 2.89, 16.47], [-1.25, 3.61, 16.47], [-1.24, 3.61, 19.82], [0.01, 2.89, 19.82], [0.02, 2.89, 23.15], [-1.23, 3.61, 23.14], [-2.49, 5.78, 6.55], [-1.23, 5.06, 6.55], [-1.26, 5.05, 9.87], [-2.51, 5.77, 9.87], [-2.5, 5.78, 13.24], [-1.25, 5.06, 13.24], [-1.25, 5.06, 16.47], [-2.5, 5.78, 16.47], [-2.49, 5.78, 19.83], [-1.24, 5.05, 19.82], [-1.23, 5.05, 23.21], [-2.48, 5.78, 23.24], [2.52, 1.44, 6.55], [3.77, 0.72, 6.55], [3.74, 0.71, 9.87], [2.49, 1.44, 9.87], [2.5, 1.44, 13.24], [3.75, 0.72, 13.24], [3.75, 0.72, 16.47], [2.5, 1.44, 16.47], [2.52, 1.44, 19.82], [3.77, 0.72, 19.82], [3.77, 0.72, 23.22], [2.52, 1.45, 23.15], [1.27, 3.61, 6.55], [2.52, 2.89, 6.55], [2.49, 2.88, 9.87], [1.24, 3.6, 9.87], [1.25, 3.61, 13.24], [2.5, 2.89, 13.24], [2.5, 2.89, 16.47], [1.25, 3.61, 16.47], [1.27, 3.61, 19.82], [2.52, 2.89, 19.82], [2.52, 2.89, 23.21], [1.27, 3.61, 23.13], [0.02, 5.78, 6.55], [1.27, 5.06, 6.55], [1.24, 5.05, 9.87], [-0.01, 5.77, 9.87], [0.0, 5.78, 13.24], [1.25, 5.06, 13.24], [1.25, 5.06, 16.47], [0.0, 5.78, 16.47], [0.01, 5.78, 19.82], [1.27, 5.05, 19.82], [1.26, 5.05, 23.21], [0.02, 5.78, 23.15], [5.02, 1.44, 6.55], [6.27, 0.72, 6.55], [6.25, 0.71, 9.87], [4.99, 1.44, 9.87], [5.0, 1.44, 13.24], [6.26, 0.72, 13.24], [6.26, 0.72, 16.47], [5.0, 1.44, 16.47], [5.02, 1.44, 19.82], [6.27, 0.72, 19.82], [6.27, 0.73, 23.22], [5.02, 1.44, 23.16], [3.77, 3.61, 6.55], [5.02, 2.89, 6.55], [5.0, 2.88, 9.87], [3.74, 3.6, 9.87], [3.75, 3.61, 13.24], [5.0, 2.89, 13.24], [5.0, 2.89, 16.47], [3.75, 3.61, 16.47], [3.77, 3.61, 19.83], [5.02, 2.89, 19.82], [5.03, 2.89, 23.21], [3.77, 3.61, 23.23], [2.52, 5.78, 6.55], [3.77, 5.06, 6.55], [3.74, 5.05, 9.87], [2.49, 5.77, 9.87], [2.5, 5.78, 13.24], [3.75, 5.06, 13.24], [3.75, 5.06, 16.47], [2.5, 5.78, 16.47], [2.52, 5.78, 19.83], [3.77, 5.05, 19.83], [3.77, 5.05, 23.27], [2.52, 5.77, 23.23], [1.13, 4.08, 36.65], [2.74, 3.77, 34.46], [4.35, 3.46, 32.3], [1.13, 4.09, 30.14], [2.73, 3.79, 27.96], [2.2, 5.35, 25.76], [-1.55, 3.16, 36.65], [0.06, 2.84, 34.46], [1.67, 2.54, 32.3], [-1.56, 3.15, 30.14], [0.06, 2.85, 27.99], [-0.48, 4.39, 25.82], [0.59, 1.3, 36.65], [2.2, 0.99, 34.46], [3.81, 0.68, 32.3], [0.6, 1.3, 30.14], [2.2, 0.98, 27.96], [1.66, 2.54, 25.81], [3.28, 2.23, 36.65], [4.89, 1.92, 34.46], [6.49, 1.61, 32.3], [3.27, 2.23, 30.12], [4.88, 1.93, 27.96], [4.33, 3.46, 25.76], [5.42, 0.37, 36.65], [7.03, 0.06, 34.46], [-2.62, 6.25, 32.3], [5.42, 0.37, 30.13], [7.04, 0.06, 27.96], [6.5, 1.61, 25.81], [3.81, 5.01, 36.65], [-2.09, 4.7, 34.46], [-0.48, 4.39, 32.3], [3.81, 5.01, 30.13], [-2.1, 4.69, 27.96], [-2.6, 6.24, 25.76], [-1.01, 5.94, 36.65], [0.6, 5.63, 34.46], [2.2, 5.32, 32.3], [-1.02, 5.94, 30.13], [0.6, 5.63, 27.96], [3.81, 0.68, 25.79]], "relaxed_positions_A": [[0.02, 1.44, 6.55], [1.27, 0.72, 6.55], [1.24, 0.71, 9.87], [-0.01, 1.44, 9.87], [0.0, 1.44, 13.24], [1.25, 0.72, 13.24], [1.25, 0.72, 16.47], [0.0, 1.44, 16.47], [0.01, 1.44, 19.78], [1.26, 0.72, 19.78], [1.27, 0.72, 23.05], [0.02, 1.44, 23.01], [-1.23, 3.61, 6.55], [0.02, 2.89, 6.55], [-0.01, 2.88, 9.87], [-1.26, 3.6, 9.87], [-1.25, 3.61, 13.24], [0.0, 2.89, 13.24], [0.0, 2.89, 16.47], [-1.25, 3.61, 16.47], [-1.24, 3.61, 19.78], [0.01, 2.89, 19.78], [0.02, 2.89, 23.01], [-1.23, 3.61, 23.0], [-2.49, 5.78, 6.55], [-1.23, 5.06, 6.55], [-1.26, 5.05, 9.87], [-2.51, 5.77, 9.87], [-2.5, 5.78, 13.24], [-1.25, 5.06, 13.24], [-1.25, 5.06, 16.47], [-2.5, 5.78, 16.47], [-2.49, 5.78, 19.78], [-1.24, 5.05, 19.78], [-1.23, 5.06, 23.05], [-2.48, 5.78, 23.07], [2.52, 1.44, 6.55], [3.77, 0.72, 6.55], [3.74, 0.71, 9.87], [2.49, 1.44, 9.87], [2.5, 1.44, 13.24], [3.75, 0.72, 13.24], [3.75, 0.72, 16.47], [2.5, 1.44, 16.47], [2.51, 1.44, 19.78], [3.77, 0.72, 19.78], [3.77, 0.72, 23.04], [2.52, 1.44, 23.01], [1.27, 3.61, 6.55], [2.52, 2.89, 6.55], [2.49, 2.88, 9.87], [1.24, 3.6, 9.87], [1.25, 3.61, 13.24], [2.5, 2.89, 13.24], [2.5, 2.89, 16.47], [1.25, 3.61, 16.47], [1.26, 3.61, 19.78], [2.51, 2.89, 19.78], [2.52, 2.89, 23.04], [1.27, 3.61, 23.0], [0.02, 5.78, 6.55], [1.27, 5.06, 6.55], [1.24, 5.05, 9.87], [-0.01, 5.77, 9.87], [0.0, 5.78, 13.24], [1.25, 5.06, 13.24], [1.25, 5.06, 16.47], [0.0, 5.78, 16.47], [0.01, 5.78, 19.78], [1.26, 5.06, 19.78], [1.27, 5.05, 23.04], [0.02, 5.78, 23.01], [5.02, 1.44, 6.55], [6.27, 0.72, 6.55], [6.25, 0.71, 9.87], [4.99, 1.44, 9.87], [5.0, 1.44, 13.24], [6.26, 0.72, 13.24], [6.26, 0.72, 16.47], [5.0, 1.44, 16.47], [5.02, 1.44, 19.78], [6.27, 0.72, 19.78], [6.27, 0.72, 23.05], [5.02, 1.44, 23.01], [3.77, 3.61, 6.55], [5.02, 2.89, 6.55], [5.0, 2.88, 9.87], [3.74, 3.6, 9.87], [3.75, 3.61, 13.24], [5.0, 2.89, 13.24], [5.0, 2.89, 16.47], [3.75, 3.61, 16.47], [3.77, 3.61, 19.78], [5.02, 2.89, 19.78], [5.02, 2.89, 23.04], [3.77, 3.61, 23.06], [2.52, 5.78, 6.55], [3.77, 5.06, 6.55], [3.74, 5.05, 9.87], [2.49, 5.77, 9.87], [2.5, 5.78, 13.24], [3.75, 5.06, 13.24], [3.75, 5.06, 16.47], [2.5, 5.78, 16.47], [2.51, 5.78, 19.78], [3.77, 5.05, 19.79], [3.77, 5.06, 23.09], [2.52, 5.78, 23.06], [1.13, 4.08, 36.75], [2.74, 3.77, 34.56], [4.35, 3.46, 32.39], [1.13, 4.08, 30.24], [2.73, 3.78, 28.08], [2.19, 5.33, 25.87], [-1.55, 3.15, 36.75], [0.06, 2.84, 34.56], [1.67, 2.53, 32.39], [-1.55, 3.15, 30.24], [0.06, 2.85, 28.09], [-0.48, 4.4, 25.9], [0.6, 1.3, 36.75], [2.21, 0.99, 34.56], [3.82, 0.68, 32.39], [0.6, 1.29, 30.24], [2.2, 0.98, 28.08], [1.67, 2.54, 25.9], [3.28, 2.23, 36.75], [4.89, 1.91, 34.56], [6.5, 1.6, 32.39], [3.28, 2.22, 30.23], [4.88, 1.93, 28.08], [4.34, 3.46, 25.87], [5.42, 0.37, 36.75], [7.03, 0.06, 34.56], [-2.62, 6.25, 32.39], [5.42, 0.37, 30.23], [7.03, 0.06, 28.08], [6.49, 1.61, 25.9], [3.82, 5.01, 36.75], [-2.08, 4.7, 34.56], [-0.47, 4.39, 32.39], [3.81, 5.01, 30.23], [-2.09, 4.7, 28.08], [-2.62, 6.26, 25.86], [-1.01, 5.94, 36.75], [0.6, 5.63, 34.56], [2.21, 5.32, 32.39], [-1.01, 5.94, 30.23], [0.6, 5.63, 28.08], [3.81, 0.68, 25.89]], "largest_force_eV_per_A": 0.021}, "run_times": ["structure search with the learned potential PET-MAD and D3 (150 atoms): 331 s on 16 vCPUs (Intel Xeon).", "r²SCAN+rVV10 potentials and edges of a bulk crystal in our DFT code (4 atoms): 3 s on 16 vCPUs (AMD EPYC).", "HSE06 band edges of a bulk crystal in our DFT code (4 atoms): 4 s on 16 vCPUs (AMD EPYC).", "r²SCAN+rVV10 relaxation of a slab in our DFT code, 3 runs (42 to 150 atoms): 36 to 377 s each on 16 vCPUs (AMD EPYC).", "r²SCAN+rVV10 single point of a slab in our DFT code, 3 runs (42 to 150 atoms): 66 to 319 s each on 16 vCPUs (AMD EPYC, Intel Xeon)."]}